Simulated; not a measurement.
{"reaction": "Ru(CO)4 + SiH2Cl2 → RuH(SiHCl2)(CO)4", "what": "Oxidative addition in the gas: the metal inserts into the Si–H bond of SiH2Cl2.", "about": "One reaction of two uncharged molecules in the gas. The first is a precursor for atomic layer or chemical vapour deposition, a fragment of one or the product of its earlier exchanges, and the other a co-reactant, etchant, by-product or radical that it may meet. Such reactions run where doses overlap, and are only analogues of those on a surface. The reaction was listed by rule, so the same pair may react faster in another way, and its molecules may never have been made. Each is taken as a monomer, though some, such as BH3 and many of Al's, dimerise. Formulas show which atoms are joined, and no multiple bonds.", "method": {"program": "PySCF 2.15.1, in Gaussian basis sets with density fitting. Elements beyond Kr have scalar-relativistic core potentials, and lighter ones no relativity.", "search": "The learned potential OrbMol-v2 searched each molecule's shapes, conformers and spins. It sought the path from random guesses with the bonds half made, and by drawing the free molecules together, and followed each saddle down on both sides. Isomers of one complex are taken to interconvert freely.", "structures": "The lowest few forms of each molecule and the lowest path's saddles were relaxed in ωB97X-D3(BJ), in def2-TZVP with def2-SVP on C and H. So were that path's intermediates, and the reactants' complex and the deepest one where the potential binds them by over 34 kJ/mol, in one whole spin. That functional also gave the harmonic vibrations (by finite differences), the dipoles, the Mayer bond orders and the Hirshfeld charges, whose free atoms are spherical, spin-restricted Hartree–Fock ones.", "energies": "Single points on those structures in def2-TZVPD, with no counterpoise correction. ωB97M-V is the main method, and each molecule has the spin that is lowest in it. Open shells are unrestricted, and so is a singlet saddle, pair's complex or molecule with a partly filled d shell, where ωB97X-D3(BJ) finds that lower. Those states were tested for stability only in that functional, from which the others start. The d⁰ molecules of Cr, Ru and Os were tested too, unless a doubt says otherwise, but are taken as open shells only where all four functionals prefer that by 8 kJ/mol or more, since exact exchange favours it. Other singlet molecules are restricted and untested. r²SCAN has no exact exchange, and usually puts barriers too low. Spin–orbit coupling is left out, but for the levels of free O, OH and halogen atoms, which are from separate first-order PBE0 runs in our DFT code.", "CCSD(T)": "On restricted Hartree–Fock orbitals with a frozen core, in def2-TZVPP, plus MP2's change on going to def2-QZVPP. It isn't extrapolated to a complete basis. Transition metals' outer s and p shells, and the d shells of Ga to Br and In to I, are correlated in these valence bases with no counterpoise correction, which overbinds their saddles and complexes (by up to 26 kJ/mol, or 39%, in a few tests in MP2).", "thermal_terms": "Ideal gases at 1 bar, of rigid rotors with unscaled harmonic vibrations, each in one conformer. The entropy of modes under about 100 cm⁻¹ is damped by Grimme's formula. All the methods share these terms.", "rates": "Transition-state theory from the free reactants over each saddle, with Eckart's tunnelling. That is in series with their meeting, as hard spheres 5 Å across, and with the products' parting, by detailed balance with such a meeting (or for a single product, with its falling apart at kT/h). They're forward rates, in the limit of high pressure, with any complex in a steady state. An error of 10 kJ/mol changes one eightfold at 300 °C. The shared entropies' error can be tenfold too, and isn't in the spread."}, "known_errors": ["Against measurements on small molecules, ωB97M-V missed three of our five marks. Its reaction enthalpies are off by 7 kJ/mol on average (8%) in 27 cases with no transition metal, which passed, and by 20 (24%) in 14 with one, which missed. Its 16 rates of abstraction are off threefold on average, which passed. Its 12 other rates are off twentyfold, and their changes between like cases by 106%, which missed. The worst are its only two of transition metals: Ti(NMe2)4 with NH3 is ten million times too slow, for no known reason, and Fe(CO)4 with H2, which changes spin, 20,000 times too fast. Its 20 activation energies are off by 7 kJ/mol (42%), which missed. In that order CCSD(T), which lacks that Ti case, is off by 6%, 16%, elevenfold, eightfold and 21%. Four more cases have no calculated rate. Nearly all the rates are of silanes and germanes, and none is of Mo, W, Ru, Rh or Ir, nor of an exchange between centres, a silylation, an addition to an oxo or a transfer of O.", "In 47 random cases with a rate, most of them small, a separate search from other random starts gave one over ten times higher in 1 (2%), by 300,000 times, and over ten times lower in 2.", "DFT refines only the potential's lowest saddle for a stage, unless that fails. "], "molecules": {"Ru(CO)4": {"spin": "singlet", "charges_e": ["Ru +0.13"], "dipole_D": 1.3, "symmetry_number": 2}, "SiH2Cl2": {"spin": "singlet", "reacting_bonds": ["Si–H 1.47 Å, order 0.94"], "charges_e": ["Si +0.35"], "dipole_D": 1.23, "symmetry_number": 2}, "RuH(SiHCl2)(CO)4": {"spin": "singlet", "reacting_bonds": ["Ru–Si 2.40 Å, order 0.81", "Ru–H 1.63 Å, order 0.83"], "charges_e": ["Ru +0.16"], "dipole_D": 3.75, "symmetry_number": 1}}, "the_parted_bond_in_the_product": "Si–H 2.73 Å, order 0.03", "reaction_enthalpy_at_298_K_kJ_mol": {"ωB97M-V": -170.2, "PW6B95-D3(BJ)": -138.2, "PBE0-D3(BJ)": -152.0, "r²SCAN-D4": -145.1, "CCSD(T)": -158.3, "range": "32.0 kJ/mol, 21% of their mean size", "signs": "agree"}, "of_which_zero_point_kJ_mol": 5.1, "reaction_entropy_at_298_K_J_mol_K": -177.3, "ωB97M-V_reaction_free_energy_at_1_bar_kJ_mol": {"100 °C": -103.4, "200 °C": -85.0, "300 °C": -66.7, "400 °C": -48.5}, "paths": [{"whole_spin": "singlet", "tries": 64, "path": "The lowest found. A lower one may exist.", "stages": [{"no_barrier": "On the potential the free reactants can fall together into the product with no barrier. ωB97X-D3(BJ) single points at 20 places on that approach, from +14 to -187 kJ/mol over those molecules in their lowest spins, show none over 4 kJ/mol, though one between two of them wouldn't show, and that functional and basis tend to bind more than ωB97M-V does."}], "lowest_complexes_found": [{"what": "the reactants' complex", "enthalpy_over_the_free_reactants_at_298_K_kJ_mol": {"ωB97M-V": -32.5, "PW6B95-D3(BJ)": -24.7, "PBE0-D3(BJ)": -30.4, "r²SCAN-D4": -28.2, "range": "7.8 kJ/mol, 27% of their mean size", "signs": "agree"}, "entropy_at_298_K_J_mol_K": -161.5, "parting": ["Si–H 1.47 Å, order 0.95"], "forming": ["Ru–Si 3.44 Å, order 0.04", "Ru–H 3.43 Å, order 0.00"], "other_bonds_between_the_two": ["Ru–Cl 2.62 Å, order 0.33"], "charge_on_the_first_reactants_atoms_e": -0.1}]}], "rates": {"no_saddle": "The methods enter only by the reaction's free energy, so their agreement says nothing of the rate's error.", "°C": [100, 200, 300, 400], "log10_rate_constant_cm3_per_molecule_and_s": {"hard spheres": [-9.6, -9.5, -9.5, -9.4]}, "ωB97M-V_log10_chance_per_collision": [0.0, 0.0, 0.0, 0.0], "ωB97M-V_limited_at_300_°C_by": "the reactants' meeting, so this is only a ceiling, and the need to line up can make the real rate far lower"}, "doubts": ["A single product has to lose its energy in collisions, so at a reactor's low pressure the rate can be far lower, or the product may fall apart in another way."], "run_times": ["search over shapes, conformers and spins, with the learned potential OrbMol-v2, 3 runs (5 to 14 atoms): 13 to 129 s each on 4 vCPUs (AMD EPYC, Intel Xeon).", "ωB97X-D3(BJ) relaxations and vibrations, and single points in four functionals, in PySCF (9 atoms): 677 s on 8 vCPUs (AMD EPYC).", "ωB97X-D3(BJ) relaxations and vibrations, and single points in four functionals, in PySCF (5 atoms): 66 s on 4 vCPUs (AMD EPYC).", "ωB97X-D3(BJ) relaxations and vibrations, and single points in four functionals, in PySCF (14 atoms): 2,691 s on 16 vCPUs (AMD EPYC).", "search for a reaction's path, with the learned potential OrbMol-v2 (14 atoms): 286 s on 16 vCPUs (AMD EPYC).", "ωB97X-D3(BJ) single points along a path, in PySCF (14 atoms): 1,579 s on 16 vCPUs (AMD EPYC).", "ωB97X-D3(BJ) relaxation of a complex, its vibrations, and single points in four functionals, in PySCF (14 atoms): 1,531 s on 16 vCPUs (AMD EPYC).", "CCSD(T) in a triple-zeta basis, and MP2 in that and a quadruple-zeta one, in PySCF (9 atoms): 1,792 s on 16 vCPUs (AMD EPYC).", "CCSD(T) in a triple-zeta basis, and MP2 in that and a quadruple-zeta one, in PySCF (5 atoms): 63 s on 4 vCPUs (AMD EPYC).", "CCSD(T) in a triple-zeta basis, and MP2 in that and a quadruple-zeta one, in PySCF (14 atoms): 7,881 s on 32 vCPUs (AMD EPYC)."]}